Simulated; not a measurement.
{"series": "Adsorption of SiH3(NiPr2) on H-ended Si", "what_changes": "the face", "about": "These values are gathered from the members' own records, and the series may have further members that aren't given here. A pair of members is compared in the methods that have both. The methods disagree on it if two put it in opposite orders, each by more than any stated margin, and it's otherwise too close to tell if one is within that margin. Signs are counted likewise. A percentage is null where the mean size is within the margin. Agreement between methods doesn't show that they're right.", "quantities": [{"quantity": "adsorption energy, in eV", "methods_and_checks": ["Plane-wave PAW DFT, with one adsorbate in a periodic slab's cell. A learned potential proposed the poses, r²SCAN+rVV10 relaxed the best, and the other functionals took its lowest structure, which they relaxed again on metals and left as it was elsewhere, so another form may be lower in them. Each value is for the lowest structure found in which the adsorbate stays whole, counted from the clean slab and the free adsorbate, and is negative for binding. A member that reacted in every start, or in effect in its lowest structure, is missing. Reactions weren't searched for and no barrier was calculated, so a member with no remark on a lower product may be only metastable too. Members can also differ in their cell, as each one's coverage shows, and unlike surfaces in their slab's thickness and in how fully they're ended."], "members": [{"member": "Si(100)-(2×1), with one H on each dimer atom", "note": "0.8 per nm²; no bond to the surface; its class is unchecked against measurements", "r²SCAN+rVV10": -0.44, "rev-vdW-DF2": -0.45, "RPBE-D3": -0.4, "HSE06-D3": -0.58, "ωB97M-V": -0.57}, {"member": "Si(110), with one H on each top Si atom", "note": "0.8 per nm²; no bond to the surface; its class is unchecked against measurements", "r²SCAN+rVV10": -0.44, "rev-vdW-DF2": -0.43, "RPBE-D3": -0.41, "HSE06-D3": -0.55, "ωB97M-V": -0.56}, {"member": "Si(111), with one H on each top Si atom", "note": "0.9 per nm²; no bond to the surface; its class is unchecked against measurements", "r²SCAN+rVV10": -0.4, "rev-vdW-DF2": -0.41, "RPBE-D3": -0.39, "HSE06-D3": -0.54, "ωB97M-V": -0.53}], "agreement": {"margin": 0.05, "all methods": {"on_each_member's_sign": {"agree": 3, "disagree": 0}, "on_each_pair's_order": {"agree": 0, "disagree": 0, "too_close_to_tell": 3}}, "rev-vdW-DF2 against r²SCAN+rVV10": {"on_each_member's_sign": {"agree": 3, "disagree": 0}, "on_each_pair's_order": {"agree": 0, "disagree": 0, "too_close_to_tell": 3}, "mean_difference": -0.00333, "mean_absolute_difference_as_percent_of_the_mean_size": 2.3, "mean_absolute_difference_in_changes_between_members_as_percent_of_their_mean_size": null}, "RPBE-D3 against r²SCAN+rVV10": {"on_each_member's_sign": {"agree": 3, "disagree": 0}, "on_each_pair's_order": {"agree": 0, "disagree": 0, "too_close_to_tell": 3}, "mean_difference": 0.0267, "mean_absolute_difference_as_percent_of_the_mean_size": 6.2, "mean_absolute_difference_in_changes_between_members_as_percent_of_their_mean_size": null}, "HSE06-D3 against r²SCAN+rVV10": {"on_each_member's_sign": {"agree": 3, "disagree": 0}, "on_each_pair's_order": {"agree": 0, "disagree": 0, "too_close_to_tell": 3}, "mean_difference": -0.13, "mean_absolute_difference_as_percent_of_the_mean_size": 30.5, "mean_absolute_difference_in_changes_between_members_as_percent_of_their_mean_size": null}, "ωB97M-V against r²SCAN+rVV10": {"on_each_member's_sign": {"agree": 3, "disagree": 0}, "on_each_pair's_order": {"agree": 0, "disagree": 0, "too_close_to_tell": 3}, "mean_difference": -0.127, "mean_absolute_difference_as_percent_of_the_mean_size": 29.7, "mean_absolute_difference_in_changes_between_members_as_percent_of_their_mean_size": null}}}]}